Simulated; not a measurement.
{"formula": "Ti3PtAl2C", "space_group": "Fd-3m", "property": "orbital make-up of the electronic states", "method": {"name": "r²SCAN, with Löwdin's projections of the states", "program": "our DFT code", "known_error": "In our tests on 61 crystals, our DFT code and VASP agreed within 0.05 eV on a centre and 1 point on a share nine times in ten, but another choice of orbitals often changes a share by 10 to 60% of itself, and typically moves a centre by 0.1 eV, or by 0.3 for an early metal's d and 0.7 for a metal's p."}, "notes": ["Our DFT code projects the states on free atoms' orbitals, made orthogonal by Löwdin's method, and our own script averages over energy, so counts and shares are approximate.", "A shell's centre is the mean energy of the middle 80% of its filled states, over all its element's atoms, and its marks are the means around their 10% and 90% points. Its count includes its share of the bonds, so a formally empty shell has one too.", "Energies are from the Fermi level, and states are counted down to −12 eV, or −17 for Ti 3d, Al 3p and C 2p. A shell may have gaps between its marks, so its centre is a mean and needn't be a level. Weight in a distant band can pull a mark far out, and the centre too.", "Densities of states are of both spins, and are converged to about 5%, except beside narrow peaks and in dips. Those at the Fermi level are averaged over about 0.1 eV, so beside a steep edge they take in its tail.", "The rest of the states lies in shells that aren't named, such as most elements' outer s, or in no orbital, as between the atoms. Most metals' empty p shells aren't projected on, so their neighbours' counts and shares take in part of that weight.", "These states are calculated without spin–orbit coupling, which would split Pt 5d."], "values": {"filled_shells": {"Ti 3d": {"electrons_per_atom": 2.8, "centre_eV": -1.84, "lower_mark_eV": -5.3, "upper_mark_eV": -0.2}, "Pt 5d": {"electrons_per_atom": 9.0, "centre_eV": -4.45, "lower_mark_eV": -5.9, "upper_mark_eV": -2.7}, "Al 3p": {"electrons_per_atom": 2.5, "centre_eV": -3.27, "lower_mark_eV": null, "upper_mark_eV": -0.6}, "C 2p": {"electrons_per_atom": 3.4, "centre_eV": -3.23, "lower_mark_eV": -4.9, "upper_mark_eV": -2.2}}, "states_at_the_fermi_level_per_eV_per_atom": 0.85, "mean_states_per_eV_per_atom_in_ranges_from_the_fermi_level": {"−1.5 to 0 eV": 0.67, "−0.3 to 0 eV": 0.74, "0 to 0.3 eV": 0.47, "0 to 1.5 eV": 0.49}, "shares_at_the_fermi_level_percent": {"Ti 3d": 70, "Al 3p": 16, "Pt 5d": 5, "C 2p": 1, "the rest": 8}, "states_at_the_fermi_level_per_eV_per_atom_of_its_element": {"Ti 3d": 1.38, "Pt 5d": 0.28, "Al 3p": 0.49, "C 2p": 0.059}}, "structure": {"origin_choice": 2, "cell": {"a": 11.606}, "sites": [["Ti", "48f", 0.4401, 0.125, 0.125], ["Pt", "16c", 0, 0, 0], ["Al", "32e", 0.21, 0.21, 0.21], ["C", "16d", 0.5, 0.5, 0.5]], "relaxed_in": "r²SCAN", "starting_structure": "a guess, made by putting other elements into another crystal's structure, and relaxing or resizing it with learned potentials"}, "ground_state": {"method": "r²SCAN", "program": "our DFT code", "energy_above_hull_meV_per_atom": 0, "magnetic_order": "none"}, "notes_on_the_results": {"notes": ["Part of Al 3p lies far down, among the s bands, which pull its lower mark down to −7.6 eV, so that isn't given as a value.", "Within 1.5 eV of the Fermi level the density of states, per eV and atom and averaged over about 0.1 eV, is highest (0.92) at −0.05 eV. It stays above half of that from −0.42 to +0.13 eV. Within 1.5 eV of the Fermi level it is lowest (0.26) at +0.30 eV."]}, "run_times": {"this_property": ["Our DFT code, r²SCAN single point with density of states (28 atoms, 6×6×6 k-mesh, 10×10×10 k-mesh for the density of states): 31 s on 16 vCPUs (Intel Xeon)."]}}